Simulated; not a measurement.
{"property": "local vibrational modes of a defect", "host": "β-Si₃N₄", "formula": "Si3N4", "defect": "B on a site of Si paired with C on a site of N", "symbol": "B_Si–C_N", "charge": "+1", "space_group_of_the_host": "P6_3/m", "series": ["Local modes of B on a site of Si paired with another defect, in β-Si₃N₄", "Local modes of B_Si–C_N in β-Si₃N₄, by charge", "Local modes of B_Si–C_N(+1) across hosts"], "method": "Every value is calculated by DFT, and not measured, in the plane-wave PAW program VASP 6.6.1, and is in the meta-GGA r²SCAN unless it's under another method's name. The cell has 84 sites, on the lattice of r²SCAN in our DFT code, with one mean-value k-point, a cutoff of 500 eV and the PAW files B_GW, C_GW_new, N_GW_new and Si. Its charge has a uniform background, and its forces no correction for that. Each run began with a rough one in PBEsol, from neutral atoms, whose mismatch in charge can set off a BRMIX warning there. The form and spin that it starts from were the lowest at this charge in HSE06, in a search of many sites, shapes and spins in our DFT code, on an earlier build, in which this charge is stable for some Fermi levels. That leaves out states whose carrier spreads into the host's bands. Such a search misses a lower form in about 4% of cases. r²SCAN relaxed that start, and moved each light atom (B#1 and C#2) by ±0.02 Å along three axes. The other force constants began as the perfect supercell's in r²SCAN, with guessed springs for new bonds. Those that a local mode needs were then calculated, by further moves along it, until at least 95% of it lay along calculated moves. That analysis is by our own code. To compare methods, the screened hybrid HSE06 and the GGAs PBEsol and RPBE were each set to relax the defect in that cell, and to move it there along the highest of those modes, up to three (only the highest of a degenerate set), allowing for a small change in their shape. All keep that one lattice. Each method's own would change its values. There is no dispersion term, spin–orbit coupling, temperature or zero-point expansion of the lattice.", "lab_check": "For modes of heavier atoms, r²SCAN passed a check against 45 measured lines in semiconductors, with none in an oxide. It found no mode for one. Its harmonic values of the rest were 2.0% off on average and 9% at worst, and its changes between defects in one host were 8% off, with the right sign in 269 of the 270 that were over 3%. HSE06 was about 2% off, and PBEsol and RPBE 3 to 4% too low. Over both H and heavier atoms, 45 isotope shifts were 4.6% off. Most of the measured lines were read in abstracts, reviews and tables, and no mode in a gap of the host's bands was among them.", "known_error": "In 95 defects in oxides, nitrides and other crystals with wide gaps, a cell of about twice this size changed local modes by 0.5% on average and 2.6% at most, but for one that relaxed otherwise. A 2×2×2 k-mesh changed those of about 120 defects by 0.2% on average and 3% at most. Harder PAW files at 950 eV changed 115 defects' modes by 0.5% on average and 7% at most. Moving every atom changed three defects' by at most 0.2%. A mode near a band's edge can count as local in one cell and not in another, and one can be missed if it's weakly localised, above all in a gap, or if it lies mostly on a displaced neighbour. Under 1,000 cm⁻¹ HSE06's values, which come from its forces, are now and then rough. ", "definitions": "A local mode here lies outside the perfect crystal's phonon bands (over 1% above their top, or in a gap and 2.5% clear of them), and has at least 30% of its kinetic energy on the light atoms and their neighbours. The defect's other atoms may have modes of their own, which are given apart, and only where they were calculated and lie over 2% above the bands. The point group is that of the atoms within about 3 Å of the defect, to 0.05 Å. Modes that it makes degenerate are given as one, at their mean, since the cell's shape and its k-points can split them, and can lower the point group too. Wavenumbers are harmonic unless they're called anharmonic, and are for each element's commonest isotope. Whether a mode shows in infrared absorption or Raman scattering isn't calculated. A light atom's force constants and own wavenumbers are with every other atom held, along its three principal axes, and aren't lines of a spectrum. Its quartiles are those of the wavenumbers among which its kinetic energy along that axis is shared once all atoms move. Inside the host's bands these are rough, since they rest mostly on the perfect crystal's force constants, and are no sharp lines. A small v is a vacancy.", "structure_in_r²SCAN": {"shape": "One B lies 0.66 Å from a 4-fold site of Si, with 3 N at 1.48 to 1.50 Å. One C lies 0.80 Å from a 3-fold site of N, with 1 N at 1.56 Å and 2 Si at 1.88 Å. Those two atoms are 2.73 Å apart.", "point_group": "C1", "atoms_Å": {"B#1": "0.000 0.000 0.000", "C#2": "-2.358 -1.123 0.787", "N#3": "-0.642 1.329 0.015", "N#4": "0.341 -0.654 -1.296", "N#5": "0.388 -0.627 1.308", "N#6": "-2.195 -1.050 2.338", "Si#7": "-2.341 -2.877 0.105", "Si#8": "-3.648 0.067 0.102"}, "largest_force_left_eV/Å": 0.009}, "electrons_in_r²SCAN": {"net_spin_μB": 1, "moments_in_the_atoms'_spheres_μB": {"C#2": 0.47}, "least_gap_within_one_spin_at_the_k_point_eV": 2.35, "energies_of_other_net_spins_above_it_unrelaxed_eV": {"3 μB": 4.85}}, "top_of_the_host's_phonon_bands_in_r²SCAN": "1121 cm⁻¹, from the force constants of a perfect cell of 168 sites. Those lack the long-range field of the longest longitudinal optical waves, which may lie higher, or in a gap. Without that field a gap among the optical bands can also close, and a mode in it then isn't listed.", "local_modes": [{"r²SCAN_wavenumber_cm⁻¹": 1160, "degeneracy": 1, "lies": "4% above the host's phonon bands, but so near them that the longest longitudinal optical waves, which the cell lacks, may reach it", "shares_of_its_kinetic_energy": {"B#1": 0.46, "N#3": 0.21, "N#4": 0.05, "N#5": 0.04}, "moves_for_a_longest_of_1": {"B#1": "0.50 -0.84 -0.20", "N#3": "-0.21 0.55 0.04", "N#4": "-0.17 0.19 0.13", "N#5": "-0.20 0.16 0.04"}, "changes_of_bonds_with_those_moves": {"B#1–N#3": 1.57, "B#1–N#4": -0.9, "B#1–N#5": -0.38}, "direction_of_B#1's_move": "78° from the c axis", "isotopes_in_r²SCAN": [{"change": "¹⁰B in place of ¹¹B at B#1", "wavenumber_cm⁻¹": 1188, "shift_cm⁻¹": 28.1}, {"change": "¹⁵N in place of ¹⁴N at N#3", "wavenumber_cm⁻¹": 1153, "shift_cm⁻¹": -7.3}], "by_method_cm⁻¹": {"r²SCAN": 1160, "HSE06": 1178, "PBEsol": 1158, "RPBE": 1161}, "methods'_range_as_%_of_their_mean": 1.7}, {"r²SCAN_wavenumber_cm⁻¹": 1134, "degeneracy": 1, "lies": "1% above the host's phonon bands, but so near them that the longest longitudinal optical waves, which the cell lacks, may reach it", "shares_of_its_kinetic_energy": {"B#1": 0.33, "N#4": 0.09, "N#5": 0.08, "N#3": 0.04}, "moves_for_a_longest_of_1": {"B#1": "-0.09 0.13 -0.99", "N#3": "0.06 -0.15 0.24", "N#4": "0.01 0.09 0.45", "N#5": "0.02 -0.10 0.41", "Si#8": "0.01 0.07 0.01"}, "changes_of_bonds_with_those_moves": {"B#1–N#3": -0.32, "B#1–N#4": -1.21, "B#1–N#5": 1.35}, "direction_of_B#1's_move": "9° from the c axis", "isotopes_in_r²SCAN": [{"change": "¹⁰B in place of ¹¹B at B#1", "wavenumber_cm⁻¹": 1156, "shift_cm⁻¹": 21.8}], "by_method_cm⁻¹": {"r²SCAN": 1134, "HSE06": 1152, "PBEsol": 1137, "RPBE": 1139}, "methods'_range_as_%_of_their_mean": 1.5}, {"r²SCAN_wavenumber_cm⁻¹": 806, "degeneracy": 1, "lies": "in the gap between the host's phonon bands, from 735 to 854 cm⁻¹", "shares_of_its_kinetic_energy": {"C#2": 0.57, "N#6": 0.2, "Si#8": 0.05, "Si#7": 0.03}, "moves_for_a_longest_of_1": {"B#1": "-0.05 -0.04 0.02", "C#2": "-0.42 -0.09 -0.90", "N#3": "0.03 -0.01 0.04", "N#6": "0.13 0.08 0.53", "Si#7": "0.02 0.12 0.10", "Si#8": "0.15 -0.07 0.09"}, "changes_of_bonds_with_those_moves": {"C#2–N#6": 1.49, "C#2–Si#7": -0.55, "C#2–Si#8": -0.74}, "direction_of_C#2's_move": "25° from the c axis", "isotopes_in_r²SCAN": [{"change": "¹³C in place of ¹²C at C#2", "wavenumber_cm⁻¹": 788, "shift_cm⁻¹": -17.7}, {"change": "¹⁵N in place of ¹⁴N at N#6", "wavenumber_cm⁻¹": 801, "shift_cm⁻¹": -5.2}], "by_method_cm⁻¹": {"r²SCAN": 806, "HSE06": 853, "PBEsol": 844, "RPBE": 818}, "methods'_range_as_%_of_their_mean": 5.7}], "light_atoms_in_r²SCAN": [{"atom": "B#1", "neighbours_Å": {"N#3": 1.476, "N#4": 1.492, "N#5": 1.502}, "principal_axes": [{"axis": "-0.48 0.82 0.32", "force_constant_eV/Å²": 37.2, "own_wavenumber_cm⁻¹": 958, "quartiles_cm⁻¹": [730, 1070, 1160]}, {"axis": "-0.18 0.26 -0.95", "force_constant_eV/Å²": 34.9, "own_wavenumber_cm⁻¹": 929, "quartiles_cm⁻¹": [730, 990, 1130]}, {"axis": "0.86 0.51 -0.03", "force_constant_eV/Å²": 12.9, "own_wavenumber_cm⁻¹": 564, "quartiles_cm⁻¹": [420, 620, 640]}]}, {"atom": "C#2", "neighbours_Å": {"N#6": 1.562, "Si#7": 1.882, "Si#8": 1.885}, "principal_axes": [{"axis": "-0.35 0.93 0.04", "force_constant_eV/Å²": 31.5, "own_wavenumber_cm⁻¹": 845, "quartiles_cm⁻¹": [870, 910, 920]}, {"axis": "-0.43 -0.12 -0.90", "force_constant_eV/Å²": 21.8, "own_wavenumber_cm⁻¹": 702, "quartiles_cm⁻¹": [500, 810, 810]}, {"axis": "0.83 0.33 -0.44", "force_constant_eV/Å²": 11.3, "own_wavenumber_cm⁻¹": 507, "quartiles_cm⁻¹": [430, 500, 560]}]}], "bonds_by_method_Å": {"mean from B#1 to N#3, N#4 and N#5": {"r²SCAN": 1.49, "HSE06": 1.488, "PBEsol": 1.488, "RPBE": 1.488}, "C#2–N#6": {"r²SCAN": 1.562, "HSE06": 1.539, "PBEsol": 1.528, "RPBE": 1.55}}, "host_crystal": {"primitive_cell_Å": ["0.0000 0.0000 -2.9061", "3.8027 -6.5865 0.0000", "-7.6055 0.0000 0.0000"], "supercell_matrices": {"84 sites": [[2, 1, 0], [2, -1, -1], [-2, 0, -1]]}}, "run_times": ["r²SCAN relaxation, force constants and local modes, in VASP, in the small cell (84 atoms): 5,948 s on 16 vCPUs (AMD EPYC).", "HSE06 relaxation and displacements, in VASP, in the small cell (84 atoms): 2,492 s on 32 vCPUs (AMD EPYC).", "PBEsol relaxation and displacements, in VASP, in the small cell (84 atoms): 465 s on 16 vCPUs (AMD EPYC).", "RPBE relaxation and displacements, in VASP, in the small cell (84 atoms): 969 s on 16 vCPUs (AMD EPYC).", "r²SCAN single point at another spin, in VASP, in the small cell (84 atoms): 122 s on 16 vCPUs (AMD EPYC)."]}